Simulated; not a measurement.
{"material": "P2₁/m NbSe₃(10-1) on Pnma CuSbS₂(001)", "family": "metals on semiconductors and insulators", "design": {"substrate": "CuSbS2", "film": "NbSe3", "fit": 1}, "method": "One abrupt interface between two stoichiometric slabs in vacuum, at 0 K, with the film strained to the substrate. Indices are on the axes of each space group's standard setting. Each crystal was relaxed beforehand in r²SCAN+rVV10 in VASP. The learned potential PET-MAD ranked its faces and endings, and with D3 chose the arrangement, and but for magnetic metals and some other magnets set the film's thinning and inner displacements and each slab's far face, which DFT holds as they are. r²SCAN+rVV10 in our DFT code (PAW, 480 eV, dipole correction) relaxed up to 6 Å on each side of the interface, and the same atoms of each slab alone, for up to three pairs of endings. The values are those of the pair with the highest work of separation less the cost of its two cuts, which is the potential's less what the bare slabs gain in DFT. Band edges are those of the unstrained bulk crystals in HSE06, plus any spin–orbit shift from r²SCAN in VASP, lined up by the atoms' potentials in each slab's middle, and followed to the interface along any field there.", "check_against_measurements": {"summary": "The barriers were compared with published measurements on 249 pairs, whatever face was measured and with a pair's two barriers related by its measured gap, and were 0.45 eV off for electrons and 0.53 for holes (root mean square), with the largest misses on wide gaps. Their differences between two substrates under one metal beat predicting none, though for electrons only narrowly without the gaps of over 5 eV, but those between two metals on one substrate didn't: they were 0.44 eV off against 0.38, though 70% of those measured at 0.2 eV or more had the right sign. The works were compared with those of 62 pairs, mostly from liquid drops on ceramics or glass and then raised by 28% (the median by which the solid metals' calculated surface energies exceed their liquids' measured surface tensions), and were 0.76 J/m² too high on average, most of all on nitrides, SiC and diamond, and their differences were worse than predicting none (1.04 against 0.54 J/m²). The dipole is unchecked. Where two metals' barriers were calculated to differ by 0.65 eV or more, the measured difference was typically a third of that, so a ranking of metals is the calculation's, and may not hold in real contacts. The 25 electron barriers that were calculated at 0.6 eV or less, with 1.5 eV or more for holes, were 0.5 eV too low on average. About a fifth of the library was added after this comparison: most of its magnets, ordered alloys and semimetals, every crystal of over 24 atoms, and those with Pr, Nd or a noble gas. Eleven electron barriers with those metals, seven of them Cr's, were then 0.77 eV off, or 0.43 without Cr on BN, which was 2.2 eV too low. Three more were stopped unfinished.", "properties": {"electron barrier": {"bar": "missed, with an error in a change of substrate of 0.63 eV, against a bar of 0.40 and 1.31 for predicting no change", "least_change_taken_as_resolved": "0.65 eV"}, "hole barrier": {"bar": "missed, with an error in a change of substrate of 0.80 eV, against a bar of 0.40 and 1.71 for predicting no change", "least_change_taken_as_resolved": "0.8 eV"}}, "failed": {"a barrier's change between two metals on one substrate": "an error of 0.44 eV, against a bar of 0.40 and 0.38 for predicting no change", "work of separation": "an error in a change of 1.04 J/m², against a bar of 0.45 and 0.54 for predicting no change"}}, "known_limit": "Against measurements of liquid metals on crystals with a gap, this method's works of separation did worse than predicting no change. They are those of ideal, clean faces, and can be many times the measured ones, above all on diamond, SiC and nitrides.", "warnings": ["Nothing tests how far the two crystals would react in time, or whether this interface could be grown. Other faces, endings or oxygen contents can give very different values."], "substrate": {"formula": "CuSbS2", "space_group": "Pnma", "lattice_lengths_A": [6.042, 3.769, 14.415], "face": "(001)", "cells_in_the_ending": 1, "outer_planes_before_relaxing": "CuS, S at 1.2 Å, Sb at 1.7 Å", "on_the_relaxed_bare_face": "each element's outermost atom lies at a depth of 0.0 Å for S, 0.6 Å for Cu and 1.6 Å for Sb", "hse06_gap_eV": 1.64, "r2scan_rvv10_gap_without_spin_orbit_coupling_eV": 1.0, "spin_orbit_coupling_included": true, "bare_ionisation_energy_eV": 5.87, "bare_electron_affinity_eV": 4.24}, "film": {"formula": "NbSe3", "space_group": "P2_1/m", "lattice_lengths_A": [10.082, 3.496, 15.575], "face": "(10-1)", "cells_in_the_ending": 1, "outer_planes_before_relaxing": "Se, Se₄ at 0.9 Å, Se at 1.5 Å, Nb₂ at 2.1 Å", "on_the_relaxed_bare_face": "each element's outermost atom lies at a depth of 0.0 Å for Se and 2.0 Å for Nb", "note": "The lattice lengths are the unstrained crystal's, and the bare levels the strained film's.", "bare_work_function_eV": 4.73}, "fit": "2 cells of NbSe₃(10-1) on 5 of CuSbS₂(001), with [010] along [1-10], in 113.9 Å² and 256 atoms; the film is strained by +4.1% and −0.4% in the plane and −0.9% along its normal", "values": {"electron_barrier_eV": 0.78, "hole_barrier_eV": 0.86, "work_of_separation_J_per_m2": 0.33, "shortest_distance_across_A": 2.5, "interface_dipole_eV": -0.29}, "standard_errors": {"work_of_separation_J_per_m2": 0.02, "electron_barrier_eV": 0.07, "hole_barrier_eV": 0.07, "interface_dipole_eV": 0.32, "shortest_distance_across_A": 0.37}, "definitions": {"electron_barrier_eV": "The substrate's conduction edge less the Fermi level.", "hole_barrier_eV": "The Fermi level less the substrate's valence edge.", "work_of_separation_J_per_m2": "The energy to part the interface into two relaxed slabs, with the film still strained.", "shortest_distance_across_A": "The shortest distance between an atom of the substrate and one of the film.", "interface_dipole_eV": "How far joining raises the film's levels against the substrate's, from where a common vacuum level puts them.", "standard_errors": "Rough allowances for tied endings, a field in a slab, charge in r²SCAN's bands or a semimetal's gap on the k-mesh. They aren't statistical, and leave out the method's own error."}, "search": ["the learned potential PET-MAD, with D3's dispersion, relaxed 32 placings of 2 pairs of endings, and has a work of separation of 0.35 J/m² for this one", "CuSbS₂ ends, before relaxing and in one cell of its face, in CuS, S at 1.2 Å, Sb at 1.7 Å", "NbSe₃ ends, before relaxing and in one cell of its face, in Se, Se₄ at 0.9 Å, Se at 1.5 Å, Nb₂ at 2.1 Å"], "other_endings": ["in the same DFT with CuSbS₂ ending in Sb, S at 0.5 Å, CuS at 1.6 Å, which ranks 0.02 J/m² behind: electron barrier 0.93 eV, hole barrier 0.71 eV, dipole +0.35 eV and work of separation 0.30 J/m², with a bare ionisation energy of 5.09 eV for CuSbS₂ and Se–Sb nearest across (its joined cell's furthest atom, of Sb, moved 0.23 Å)", "another pair of endings ties with the first, in this ranking or in the potential's alone, so its values could have come first"], "bonding": "shortest distance across 2.50 Å (Se–Cu, the film's atom first); contacts within 1.17 times their covalent radii and 0.7 Å of both atoms' shortest: Se–Cu 1.8 per nm² at 2.50–2.54 Å", "structure": {"cell_A": [[3.769, 6.042, 0.0], [-15.075, 6.042, 0.0], [0.0, 0.0, 60.48]], "symbols": "S Cu S Sb Sb S Cu S S Cu S Sb Sb S Cu S S Cu S Sb Sb S Cu S S Cu S Sb Sb S Cu S S Cu S Sb Sb S Cu S S Cu S Sb Sb S Cu S S Cu S Sb Sb S Cu S S Cu S Sb Sb S Cu S S Cu S Sb Sb S Cu S S Cu S Sb Sb S Cu S S Cu S Sb Sb S Cu S S Cu S Sb Sb S Cu S S Cu S Sb Sb S Cu S S Cu S Sb Sb S Cu S S Cu S Sb Sb S Cu S S Cu S Sb Sb S Cu S S Cu S Sb Sb S Cu S S Cu S Sb Sb S Cu S S Cu S Sb Sb S Cu S S Cu S Sb Sb S Cu S Se Se Se Se Se Se Nb Nb Nb Se Se Se Se Se Se Nb Nb Nb Se Se Se Se Se Se Se Se Se Se Se Se Nb Nb Nb Se Se Se Se Se Se Nb Nb Nb Se Se Se Se Se Se Se Se Se Se Se Se Nb Nb Nb Se Se Se Se Se Se Nb Nb Nb Se Se Se Se Se Se Se Se Se Se Se Se Nb Nb Nb Se Se Se Se Se Se Nb Nb Nb Se Se Se Se Se Se", "substrate_atoms": 160, "positions_from_the_learned_potential_A": [[-10.37, 8.39, 7.14], [-10.36, 10.49, 7.81], [-12.25, 5.47, 8.23], [-8.48, 7.85, 8.79], [-10.37, 10.48, 10.77], [-10.36, 6.83, 11.23], [-8.48, 7.55, 12.29], [-8.48, 9.82, 12.38], [-8.48, 6.8, 14.45], [-8.48, 10.57, 14.53], [-10.36, 9.82, 15.62], [-10.36, 7.41, 16.1], [-8.48, 10.71, 17.93], [-8.48, 8.31, 18.42], [-10.36, 7.56, 19.5], [-10.36, 11.33, 19.59], [-10.36, 8.31, 21.65], [-10.36, 10.58, 21.74], [-12.25, 5.29, 22.82], [-8.48, 7.69, 23.31], [-10.36, 10.43, 25.14], [-10.36, 6.79, 25.62], [-8.48, 7.55, 26.71], [-8.48, 9.82, 26.79], [-8.48, 6.8, 28.86], [-8.48, 10.57, 28.95], [-10.37, 9.83, 30.01], [-10.35, 7.45, 30.44], [-8.45, 10.83, 32.36], [-8.31, 8.44, 32.98], [-10.31, 7.55, 33.28], [-10.27, 11.51, 34.02], [-6.6, 8.39, 7.14], [-10.36, 4.45, 7.81], [-8.48, 5.47, 8.23], [-4.71, 7.85, 8.79], [-10.37, 4.44, 10.77], [-6.6, 6.83, 11.23], [-4.71, 7.55, 12.29], [-8.48, 3.78, 12.38], [-4.71, 6.8, 14.45], [-8.48, 4.53, 14.53], [-6.6, 9.82, 15.62], [-6.6, 7.41, 16.1], [-8.48, 4.67, 17.93], [-4.71, 8.31, 18.42], [-6.6, 7.56, 19.5], [-10.36, 5.28, 19.59], [-6.6, 8.31, 21.65], [-10.36, 4.54, 21.74], [-8.48, 5.29, 22.82], [-4.71, 7.69, 23.31], [-10.36, 4.39, 25.14], [-6.6, 6.79, 25.62], [-4.71, 7.55, 26.71], [-8.48, 3.78, 26.79], [-4.71, 6.8, 28.86], [-8.48, 4.53, 28.95], [-6.59, 9.84, 29.99], [-6.6, 7.48, 30.61], [-8.48, 4.75, 32.43], [-4.89, 8.42, 33.07], [-6.63, 7.52, 34.34], [-10.36, 5.42, 33.96], [-2.83, 8.39, 7.14], [-6.59, 4.45, 7.81], [-4.71, 5.47, 8.23], [-0.94, 7.85, 8.79], [-6.6, 4.44, 10.77], [-2.83, 6.83, 11.23], [-0.94, 7.55, 12.29], [-4.71, 3.78, 12.38], [-0.94, 6.8, 14.45], [-4.71, 4.53, 14.53], [-6.6, 3.77, 15.62], [-2.83, 7.41, 16.1], [-4.71, 4.67, 17.93], [-4.71, 2.27, 18.42], [-2.83, 7.56, 19.5], [-6.6, 5.28, 19.59], [-2.83, 8.31, 21.65], [-6.6, 4.54, 21.74], [-4.71, 5.29, 22.82], [-0.94, 7.69, 23.31], [-6.6, 4.39, 25.14], [-2.83, 6.79, 25.62], [-0.94, 7.55, 26.71], [-4.71, 3.78, 26.79], [-0.94, 6.8, 28.86], [-4.71, 4.53, 28.95], [-6.61, 3.77, 29.96], [-2.84, 7.42, 30.41], [-4.82, 4.84, 32.27], [-4.69, 2.44, 32.82], [-2.88, 7.58, 33.27], [-6.59, 5.26, 34.05], [0.94, 2.34, 7.14], [0.94, 4.45, 7.81], [2.83, 5.47, 8.23], [-12.25, 7.85, 8.79], [0.94, 4.44, 10.77], [-14.13, 6.83, 11.23], [-12.25, 7.55, 12.29], [-12.25, 9.82, 12.38], [-12.25, 6.8, 14.45], [-12.25, 10.57, 14.53], [0.94, 3.77, 15.62], [-14.13, 7.41, 16.1], [2.83, 4.67, 17.93], [-12.25, 8.31, 18.42], [0.94, 1.52, 19.5], [0.94, 5.28, 19.59], [0.94, 2.26, 21.65], [0.94, 4.54, 21.74], [2.83, 5.29, 22.82], [-12.25, 7.69, 23.31], [0.94, 4.39, 25.14], [-14.13, 6.79, 25.62], [-12.25, 7.55, 26.71], [-12.25, 9.82, 26.79], [-12.25, 6.8, 28.86], [-12.25, 10.57, 28.95], [0.96, 3.8, 30.02], [-14.14, 7.46, 30.45], [2.87, 4.82, 32.52], [-12.2, 8.64, 33.47], [-14.1, 7.58, 33.32], [0.96, 5.49, 34.05], [-2.83, 2.34, 7.14], [-2.82, 4.45, 7.81], [-0.94, 5.47, 8.23], [-0.94, 1.81, 8.79], [-2.83, 4.44, 10.77], [0.94, 6.83, 11.23], [-0.94, 1.51, 12.29], [-0.94, 3.78, 12.38], [-0.94, 0.76, 14.45], [-0.94, 4.53, 14.53], [-2.83, 3.77, 15.62], [-2.83, 1.37, 16.1], [-0.94, 4.67, 17.93], [-0.94, 2.27, 18.42], [-2.83, 1.52, 19.5], [-2.83, 5.28, 19.59], [-2.83, 2.26, 21.65], [-2.83, 4.54, 21.74], [-0.94, 5.29, 22.82], [-0.94, 1.65, 23.31], [-2.83, 4.39, 25.14], [0.94, 6.79, 25.62], [-0.94, 1.51, 26.71], [-0.94, 3.78, 26.79], [-0.94, 0.76, 28.86], [-0.94, 4.53, 28.95], [-2.82, 3.81, 29.99], [-2.84, 1.44, 30.55], [-0.9, 4.88, 32.35], [-0.98, 2.48, 32.91], [-2.84, 1.68, 33.88], [-2.92, 5.41, 33.82], [-5.46, 6.48, 53.34], [0.14, 4.91, 52.53], [-12.59, 9.31, 52.54], [-4.17, 3.51, 52.4], [-10.57, 7.98, 52.3], [-6.99, 7.49, 51.85], [-6.29, 4.93, 51.36], [-1.92, 4.15, 51.17], [-10.75, 10.23, 50.85], [2.17, 5.65, 49.98], [-4.21, 5.71, 49.96], [-8.67, 8.82, 49.69], [-2.82, 2.57, 49.19], [-7.31, 5.66, 48.91], [-11.77, 8.77, 48.89], [1.15, 4.2, 48.04], [-9.57, 7.25, 47.72], [-5.22, 6.44, 47.52], [-4.52, 3.89, 47.08], [0.96, 6.42, 46.58], [-7.32, 7.87, 46.46], [2.98, 5.13, 46.33], [-9.75, 9.5, 46.32], [-6.03, 4.84, 45.54], [-2.63, 4.63, 43.95], [-12.1, 9.03, 43.16], [-9.76, 7.37, 43.15], [0.55, 4.62, 43.02], [-7.74, 6.08, 42.9], [-4.14, 5.58, 42.41], [-3.44, 3.03, 41.97], [2.8, 5.25, 41.77], [-7.93, 8.31, 41.44], [-10.08, 9.77, 40.6], [-1.35, 3.81, 40.58], [-5.86, 6.92, 40.24], [1.9, 3.67, 39.8], [-4.47, 3.77, 39.54], [-8.94, 6.86, 39.48], [-11.11, 8.33, 38.64], [-6.74, 5.34, 38.28], [-2.38, 4.49, 38.14], [0.21, 5.0, 37.72], [-11.33, 10.56, 37.2], [-4.47, 5.94, 37.09], [-9.33, 9.27, 36.9], [-6.92, 7.64, 36.82], [-3.16, 2.9, 36.12], [-7.34, 3.46, 53.34], [-1.74, 1.89, 52.53], [-14.48, 6.29, 52.54], [-2.29, 6.53, 52.4], [-8.69, 11.01, 52.3], [-8.87, 4.47, 51.85], [-4.41, 7.95, 51.36], [-0.04, 7.17, 51.17], [-12.64, 7.21, 50.85], [0.28, 2.63, 49.98], [-6.09, 2.69, 49.96], [-10.56, 5.8, 49.69], [-0.93, 5.59, 49.19], [-5.42, 8.68, 48.91], [-13.65, 5.75, 48.89], [-0.74, 1.18, 48.04], [-7.68, 10.27, 47.72], [-7.1, 3.42, 47.52], [-2.63, 6.91, 47.08], [-0.92, 3.4, 46.58], [-9.2, 4.85, 46.46], [1.1, 2.11, 46.33], [-11.63, 6.47, 46.32], [-4.14, 7.86, 45.54], [-0.75, 7.65, 43.95], [-13.98, 6.01, 43.16], [-7.88, 10.39, 43.15], [-1.34, 1.6, 43.02], [-5.86, 9.1, 42.9], [-6.03, 2.56, 42.41], [-1.56, 6.05, 41.97], [0.91, 2.23, 41.77], [-9.81, 5.28, 41.44], [-11.97, 6.75, 40.59], [0.54, 6.83, 40.59], [-7.74, 3.89, 40.26], [0.01, 0.66, 39.8], [-2.55, 6.76, 39.53], [-7.07, 9.87, 39.48], [-13.02, 5.29, 38.64], [-4.84, 8.36, 38.27], [-0.44, 7.59, 38.16], [-1.63, 1.95, 37.67], [-13.18, 7.54, 37.18], [-6.33, 2.94, 37.08], [-11.17, 6.23, 36.99], [-8.79, 4.58, 36.93], [-1.33, 6.03, 36.27]], "relaxed_positions_A": [[-10.37, 8.39, 7.14], [-10.36, 10.49, 7.81], [-12.25, 5.47, 8.23], [-8.48, 7.85, 8.79], [-10.37, 10.48, 10.77], [-10.36, 6.83, 11.23], [-8.48, 7.55, 12.29], [-8.48, 9.82, 12.38], [-8.48, 6.8, 14.45], [-8.48, 10.57, 14.53], [-10.36, 9.82, 15.62], [-10.36, 7.41, 16.1], [-8.48, 10.71, 17.93], [-8.48, 8.31, 18.42], [-10.36, 7.56, 19.5], [-10.36, 11.33, 19.59], [-10.36, 8.31, 21.65], [-10.36, 10.58, 21.74], [-12.25, 5.29, 22.82], [-8.48, 7.69, 23.31], [-10.36, 10.43, 25.14], [-10.36, 6.79, 25.62], [-8.48, 7.55, 26.71], [-8.48, 9.82, 26.79], [-8.48, 6.8, 28.86], [-8.48, 10.57, 28.95], [-10.36, 9.83, 30.02], [-10.36, 7.44, 30.45], [-8.44, 10.79, 32.38], [-8.31, 8.4, 32.99], [-10.31, 7.53, 33.28], [-10.27, 11.48, 34.04], [-6.6, 8.39, 7.14], [-10.36, 4.45, 7.81], [-8.48, 5.47, 8.23], [-4.71, 7.85, 8.79], [-10.37, 4.44, 10.77], [-6.6, 6.83, 11.23], [-4.71, 7.55, 12.29], [-8.48, 3.78, 12.38], [-4.71, 6.8, 14.45], [-8.48, 4.53, 14.53], [-6.6, 9.82, 15.62], [-6.6, 7.41, 16.1], [-8.48, 4.67, 17.93], [-4.71, 8.31, 18.42], [-6.6, 7.56, 19.5], [-10.36, 5.28, 19.59], [-6.6, 8.31, 21.65], [-10.36, 4.54, 21.74], [-8.48, 5.29, 22.82], [-4.71, 7.69, 23.31], [-10.36, 4.39, 25.14], [-6.6, 6.79, 25.62], [-4.71, 7.55, 26.71], [-8.48, 3.78, 26.79], [-4.71, 6.8, 28.86], [-8.48, 4.53, 28.95], [-6.59, 9.85, 30.02], [-6.61, 7.49, 30.61], [-8.45, 4.71, 32.45], [-4.89, 8.39, 33.09], [-6.64, 7.49, 34.35], [-10.35, 5.39, 33.95], [-2.83, 8.39, 7.14], [-6.59, 4.45, 7.81], [-4.71, 5.47, 8.23], [-0.94, 7.85, 8.79], [-6.6, 4.44, 10.77], [-2.83, 6.83, 11.23], [-0.94, 7.55, 12.29], [-4.71, 3.78, 12.38], [-0.94, 6.8, 14.45], [-4.71, 4.53, 14.53], [-6.6, 3.77, 15.62], [-2.83, 7.41, 16.1], [-4.71, 4.67, 17.93], [-4.71, 2.27, 18.42], [-2.83, 7.56, 19.5], [-6.6, 5.28, 19.59], [-2.83, 8.31, 21.65], [-6.6, 4.54, 21.74], [-4.71, 5.29, 22.82], [-0.94, 7.69, 23.31], [-6.6, 4.39, 25.14], [-2.83, 6.79, 25.62], [-0.94, 7.55, 26.71], [-4.71, 3.78, 26.79], [-0.94, 6.8, 28.86], [-4.71, 4.53, 28.95], [-6.6, 3.76, 29.98], [-2.84, 7.41, 30.43], [-4.81, 4.8, 32.27], [-4.69, 2.4, 32.83], [-2.88, 7.55, 33.3], [-6.57, 5.24, 34.07], [0.94, 2.34, 7.14], [0.94, 4.45, 7.81], [2.83, 5.47, 8.23], [-12.25, 7.85, 8.79], [0.94, 4.44, 10.77], [-14.13, 6.83, 11.23], [-12.25, 7.55, 12.29], [-12.25, 9.82, 12.38], [-12.25, 6.8, 14.45], [-12.25, 10.57, 14.53], [0.94, 3.77, 15.62], [-14.13, 7.41, 16.1], [2.83, 4.67, 17.93], [-12.25, 8.31, 18.42], [0.94, 1.52, 19.5], [0.94, 5.28, 19.59], [0.94, 2.26, 21.65], [0.94, 4.54, 21.74], [2.83, 5.29, 22.82], [-12.25, 7.69, 23.31], [0.94, 4.39, 25.14], [-14.13, 6.79, 25.62], [-12.25, 7.55, 26.71], [-12.25, 9.82, 26.79], [-12.25, 6.8, 28.86], [-12.25, 10.57, 28.95], [0.96, 3.8, 30.03], [-14.15, 7.45, 30.47], [2.88, 4.76, 32.56], [-12.2, 8.59, 33.55], [-14.1, 7.55, 33.33], [0.95, 5.44, 34.07], [-2.83, 2.34, 7.14], [-2.82, 4.45, 7.81], [-0.94, 5.47, 8.23], [-0.94, 1.81, 8.79], [-2.83, 4.44, 10.77], [0.94, 6.83, 11.23], [-0.94, 1.51, 12.29], [-0.94, 3.78, 12.38], [-0.94, 0.76, 14.45], [-0.94, 4.53, 14.53], [-2.83, 3.77, 15.62], [-2.83, 1.37, 16.1], [-0.94, 4.67, 17.93], [-0.94, 2.27, 18.42], [-2.83, 1.52, 19.5], [-2.83, 5.28, 19.59], [-2.83, 2.26, 21.65], [-2.83, 4.54, 21.74], [-0.94, 5.29, 22.82], [-0.94, 1.65, 23.31], [-2.83, 4.39, 25.14], [0.94, 6.79, 25.62], [-0.94, 1.51, 26.71], [-0.94, 3.78, 26.79], [-0.94, 0.76, 28.86], [-0.94, 4.53, 28.95], [-2.82, 3.81, 30.01], [-2.84, 1.43, 30.56], [-0.88, 4.81, 32.35], [-0.99, 2.43, 32.92], [-2.85, 1.64, 33.92], [-2.9, 5.37, 33.81], [-5.45, 6.48, 53.36], [0.15, 4.91, 52.56], [-12.58, 9.31, 52.56], [-4.17, 3.51, 52.43], [-10.57, 7.99, 52.33], [-6.98, 7.49, 51.88], [-6.29, 4.93, 51.39], [-1.92, 4.15, 51.19], [-10.75, 10.23, 50.88], [2.17, 5.66, 50.01], [-4.2, 5.72, 49.99], [-8.67, 8.82, 49.72], [-2.81, 2.57, 49.22], [-7.3, 5.66, 48.94], [-11.76, 8.77, 48.92], [1.15, 4.2, 48.07], [-9.56, 7.25, 47.74], [-5.21, 6.44, 47.54], [-4.51, 3.89, 47.1], [0.97, 6.42, 46.61], [-7.31, 7.87, 46.49], [2.99, 5.13, 46.36], [-9.74, 9.5, 46.35], [-6.02, 4.84, 45.56], [-2.63, 4.63, 43.98], [-12.09, 9.03, 43.19], [-9.76, 7.38, 43.18], [0.55, 4.62, 43.05], [-7.74, 6.08, 42.92], [-4.14, 5.58, 42.44], [-3.44, 3.03, 42.0], [2.8, 5.25, 41.79], [-7.92, 8.31, 41.47], [-10.08, 9.77, 40.61], [-1.35, 3.81, 40.59], [-5.85, 6.93, 40.28], [1.9, 3.68, 39.81], [-4.46, 3.76, 39.56], [-8.94, 6.86, 39.5], [-11.11, 8.32, 38.62], [-6.74, 5.35, 38.31], [-2.38, 4.48, 38.13], [0.21, 5.0, 37.72], [-11.33, 10.56, 37.22], [-4.49, 5.95, 37.09], [-9.28, 9.25, 36.92], [-6.93, 7.66, 36.83], [-3.15, 2.89, 36.11], [-7.34, 3.46, 53.36], [-1.73, 1.89, 52.56], [-14.47, 6.29, 52.56], [-2.28, 6.53, 52.43], [-8.68, 11.01, 52.33], [-8.87, 4.47, 51.88], [-4.4, 7.95, 51.39], [-0.03, 7.17, 51.19], [-12.63, 7.21, 50.88], [0.29, 2.63, 50.01], [-6.08, 2.69, 49.99], [-10.55, 5.8, 49.72], [-0.93, 5.6, 49.22], [-5.42, 8.68, 48.94], [-13.65, 5.75, 48.92], [-0.73, 1.18, 48.07], [-7.68, 10.27, 47.74], [-7.1, 3.42, 47.54], [-2.63, 6.91, 47.1], [-0.92, 3.4, 46.61], [-9.2, 4.85, 46.49], [1.1, 2.11, 46.36], [-11.63, 6.48, 46.35], [-4.14, 7.87, 45.56], [-0.74, 7.65, 43.98], [-13.97, 6.01, 43.19], [-7.87, 10.4, 43.18], [-1.33, 1.6, 43.05], [-5.85, 9.1, 42.92], [-6.02, 2.56, 42.44], [-1.55, 6.05, 42.0], [0.92, 2.23, 41.79], [-9.8, 5.29, 41.47], [-11.97, 6.75, 40.6], [0.55, 6.84, 40.6], [-7.73, 3.89, 40.29], [0.02, 0.66, 39.81], [-2.55, 6.75, 39.54], [-7.06, 9.88, 39.5], [-13.01, 5.29, 38.62], [-4.83, 8.38, 38.3], [-0.43, 7.59, 38.16], [-1.62, 1.94, 37.69], [-13.19, 7.53, 37.19], [-6.34, 2.95, 37.08], [-11.14, 6.22, 36.99], [-8.79, 4.6, 36.92], [-1.34, 6.03, 36.26]], "largest_force_eV_per_A": 0.016}, "run_times": ["structure search with the learned potential PET-MAD and D3 (256 atoms): 446 s on 16 vCPUs (Intel Xeon).", "r²SCAN+rVV10 potentials and edges of a bulk crystal in our DFT code (16 atoms): 7 s on 16 vCPUs (AMD EPYC).", "HSE06 band edges of a bulk crystal in our DFT code (16 atoms): 11 s on 16 vCPUs (AMD EPYC).", "r²SCAN+rVV10 relaxation of a slab in our DFT code, 5 runs (96 to 256 atoms): 109 to 1,402 s each on 16 vCPUs (AMD EPYC, Intel Xeon).", "r²SCAN+rVV10 single point of a slab in our DFT code, 2 runs (256 atoms): 374 to 493 s each on 60 vCPUs (Intel Xeon).", "r²SCAN+rVV10 single point of a slab in our DFT code, 3 runs (96 to 160 atoms): 158 to 409 s each on 16 vCPUs (Intel Xeon)."]}